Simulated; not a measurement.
{"series": "Single impacts of Ar on Si(100)-(2×1), with one Cl on each dimer atom, along the normal, aimed at point 2 of an evenly scattered sequence", "what_changes": "the impact's energy", "about": "These values are gathered from the members' own records, and the series may have further members that aren't given here. A pair of members is compared in the methods that have both. The methods disagree on it if two put it in opposite orders, each by more than any stated margin, and it's otherwise too close to tell if one is within that margin. Signs are counted likewise. A percentage is null where the mean size is within the margin. Agreement between methods doesn't show that they're right.", "quantities": [{"quantity": "the share of its energy that the projectile takes away, in %", "methods_and_checks": ["Each value is from one trajectory of a neutral atom into a slab at rest, by Born–Oppenheimer dynamics in VASP in the functional that is named. It hasn't been checked against measurements. The periodic cells are small, which can change what leaves and the damage. Such cells were tested against much larger ones with Ar, on a learned potential. Where either cell lost an atom off its top, both lost as many in about 70%. The counts of broken bonds differed by 28% of their mean. Bonds are judged by distance."], "members": [{"member": "25 eV", "note": "In r²SCAN: The Ar is reflected, and keeps 0.24 eV (1.0% of its energy). Nothing else leaves within 482 fs. No bond is left broken or new. Its own record lists a doubt.", "r²SCAN": 1.0}, {"member": "50 eV", "note": "In r²SCAN: The Ar is reflected, and keeps 2.02 eV (4.0% of its energy). Nothing else leaves within 406 fs. Once relaxed, atoms of the slab that have moved by over 1 Å: 2 Cl (the deepest began 1.9 Å above the host's top). The furthest move is 8.54 Å. Bonds between its remaining atoms that are broken: 2 Si–Cl and 1 Si–Si. New ones: 3 Si–Cl (2.13 to 2.28 Å).", "r²SCAN": 4.0}]}, {"quantity": "the projectile's greatest depth beneath the host's highest atom, in Å", "methods_and_checks": ["Each value is from one trajectory of a neutral atom into a slab at rest, by Born–Oppenheimer dynamics in VASP in the functional that is named. It hasn't been checked against measurements."], "members": [{"member": "25 eV", "note": "Its own record lists a doubt.", "r²SCAN": -2.59}, {"member": "50 eV", "r²SCAN": -1.24}]}, {"quantity": "the greatest kinetic energy of any of the slab's atoms, in eV", "methods_and_checks": ["Each value is from one trajectory of a neutral atom into a slab at rest, by Born–Oppenheimer dynamics in VASP in the functional that is named. It hasn't been checked against measurements."], "members": [{"member": "25 eV", "note": "Its own record lists a doubt.", "r²SCAN": 15.18}, {"member": "50 eV", "r²SCAN": 33.32}]}, {"quantity": "the potential energy at the step with the greatest force on the projectile, in eV", "methods_and_checks": ["Single points in VASP on structures from one r²SCAN trajectory for each member, counted from the slab at rest and the projectile far away. All the methods share those structures, and what an impact leaves is partly chance, so their agreement doesn't make a jump between members a trend. No such energy has been checked against a measurement."], "members": [{"member": "25 eV", "note": "Its own record lists a doubt.", "r²SCAN": 12.23, "r²SCAN+rVV10": 12.12, "PBEsol": 11.47, "RPBE": 12.3}, {"member": "50 eV", "r²SCAN": 22.86, "r²SCAN+rVV10": 22.71, "PBEsol": 21.72, "RPBE": 22.85}], "agreement": {"margin": 0.2, "all methods": {"on_each_member's_sign": {"agree": 2, "disagree": 0}, "on_each_pair's_order": {"agree": 1, "disagree": 0}}, "r²SCAN+rVV10 against r²SCAN": {"on_each_member's_sign": {"agree": 2, "disagree": 0}, "on_each_pair's_order": {"agree": 1, "disagree": 0}, "mean_difference": -0.13, "mean_absolute_difference_as_percent_of_the_mean_size": 0.7, "mean_absolute_difference_in_changes_between_members_as_percent_of_their_mean_size": 0.4}, "PBEsol against r²SCAN": {"on_each_member's_sign": {"agree": 2, "disagree": 0}, "on_each_pair's_order": {"agree": 1, "disagree": 0}, "mean_difference": -0.95, "mean_absolute_difference_as_percent_of_the_mean_size": 5.4, "mean_absolute_difference_in_changes_between_members_as_percent_of_their_mean_size": 3.6}, "RPBE against r²SCAN": {"on_each_member's_sign": {"agree": 2, "disagree": 0}, "on_each_pair's_order": {"agree": 1, "disagree": 0}, "mean_difference": 0.03, "mean_absolute_difference_as_percent_of_the_mean_size": 0.2, "mean_absolute_difference_in_changes_between_members_as_percent_of_their_mean_size": 0.8}}}]}